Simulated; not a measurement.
{"series": "W clusters on Ru(0001)", "what_changes": "the number of atoms", "about": "These values are gathered from the members' own records, and the series may have further members that aren't given here. A pair of members is compared in the methods that have both. The methods disagree on it if two put it in opposite orders, each by more than any stated margin, and it's otherwise too close to tell if one is within that margin. Signs are counted likewise. A percentage is null where the mean size is within the margin. Agreement between methods doesn't show that they're right.", "quantities": [{"quantity": "binding of the last atom, against a lone adatom, in eV", "methods_and_checks": ["Slab DFT in our DFT code, on the lowest flat and heaped clusters that a search with learned potentials and DFT found. Each semilocal method relaxed those, and any hybrid's or VASP's values are single points. A positive binding is a gain. One that breaks or much stretches a bond of the slab counts as reacted, and is used only where no other was found, or where most clusters react. A cluster is heaped if an atom sits on top of others, or stands over 1.2 Å above one and clearly further from the slab, so an upright one counts. Any other is called flat, and can be tilted, puckered or even three-dimensional. Either may be a saddle. This method missed our own marks against measurements. In r²SCAN+rVV10, dimers' binding on metals had a median error of 47% (0.09 eV; always guessing the measured median gives 34%), too strong in 6 of 14, with the right sign in 10 of 11 changes over 0.1 eV. Lone atoms' binding, nearly all on metals, had a median error of 26% (0.53 eV; always guessing the measured median gives 15%), too strong in 21 of 26, with the right sign in 48 of 62 changes over 0.1 eV. Whether the flat cluster of six is the lower gave the observed wetting in 50 of 59 pairs, and wrongly said 'wets' in 9 and 'does not wet' in 0, while guessing that metals alone are wetted gets 50. No nitride, silica or passivated face was among these. The search can miss a form's lowest cluster, and the slab, its mesh or a sheet's cell can be too small. A search of twice the effort from another seed, on 25 random pairs whose surface mostly stays intact, ended over 0.1 eV lower for 8 of 129 structures and as much higher for 1 (by at most 1.2 eV, or 11% of that one's binding against free atoms). It found 6 forms that the first hadn't, and missed 3. With a denser mesh (and a metal one layer thicker) or a wider sheet, the binding per atom of 12 clusters of four against free atoms moved by at most 0.09 eV (2%). Heaped less flat moved by at most 0.11 eV (10% of its mean size), but for one case whose new search missed the lowest heap, by 2.0 eV."], "members": [{"member": "2 atoms", "r²SCAN+rVV10": -0.25, "RPBE": -0.24, "PBEsol": -0.21}, {"member": "3 atoms", "r²SCAN+rVV10": 0.19, "RPBE": 0.16, "PBEsol": 0.28}, {"member": "4 atoms", "r²SCAN+rVV10": 0.04, "RPBE": 0.01, "PBEsol": 0.16}, {"member": "5 atoms", "r²SCAN+rVV10": 0.49, "RPBE": 0.43, "PBEsol": 0.56}, {"member": "6 atoms", "note": "Its own record lists doubts.", "r²SCAN+rVV10": 0.65, "RPBE": 0.57, "PBEsol": 0.67}], "agreement": {"margin": 0.05, "all methods": {"on_each_member's_sign": {"agree": 4, "disagree": 0, "too_close_to_tell": 1}, "on_each_pair's_order": {"agree": 10, "disagree": 0}}, "RPBE against r²SCAN+rVV10": {"on_each_member's_sign": {"agree": 4, "disagree": 0, "too_close_to_tell": 1}, "on_each_pair's_order": {"agree": 10, "disagree": 0}, "mean_difference": -0.038, "mean_absolute_difference_as_percent_of_the_mean_size": 13.0, "mean_absolute_difference_in_changes_between_members_as_percent_of_their_mean_size": 9.3}, "PBEsol against r²SCAN+rVV10": {"on_each_member's_sign": {"agree": 4, "disagree": 0, "too_close_to_tell": 1}, "on_each_pair's_order": {"agree": 10, "disagree": 0}, "mean_difference": 0.068, "mean_absolute_difference_as_percent_of_the_mean_size": 21.0, "mean_absolute_difference_in_changes_between_members_as_percent_of_their_mean_size": 11.1}}}, {"quantity": "energy per atom over the bulk metal, in eV", "methods_and_checks": ["Slab DFT in our DFT code, on the lowest flat and heaped clusters that a search with learned potentials and DFT found. Each semilocal method relaxed those, and any hybrid's or VASP's values are single points. A positive binding is a gain. One that breaks or much stretches a bond of the slab counts as reacted, and is used only where no other was found, or where most clusters react. A cluster is heaped if an atom sits on top of others, or stands over 1.2 Å above one and clearly further from the slab, so an upright one counts. Any other is called flat, and can be tilted, puckered or even three-dimensional. Either may be a saddle. This method missed our own marks against measurements. In r²SCAN+rVV10, dimers' binding on metals had a median error of 47% (0.09 eV; always guessing the measured median gives 34%), too strong in 6 of 14, with the right sign in 10 of 11 changes over 0.1 eV. Lone atoms' binding, nearly all on metals, had a median error of 26% (0.53 eV; always guessing the measured median gives 15%), too strong in 21 of 26, with the right sign in 48 of 62 changes over 0.1 eV. Whether the flat cluster of six is the lower gave the observed wetting in 50 of 59 pairs, and wrongly said 'wets' in 9 and 'does not wet' in 0, while guessing that metals alone are wetted gets 50. No nitride, silica or passivated face was among these. The search can miss a form's lowest cluster, and the slab, its mesh or a sheet's cell can be too small. A search of twice the effort from another seed, on 25 random pairs whose surface mostly stays intact, ended over 0.1 eV lower for 8 of 129 structures and as much higher for 1 (by at most 1.2 eV, or 11% of that one's binding against free atoms). It found 6 forms that the first hadn't, and missed 3. With a denser mesh (and a metal one layer thicker) or a wider sheet, the binding per atom of 12 clusters of four against free atoms moved by at most 0.09 eV (2%). Heaped less flat moved by at most 0.11 eV (10% of its mean size), but for one case whose new search missed the lowest heap, by 2.0 eV."], "members": [{"member": "2 atoms", "r²SCAN+rVV10": 1.64, "RPBE": 1.46, "PBEsol": 1.59}, {"member": "3 atoms", "r²SCAN+rVV10": 1.54, "RPBE": 1.37, "PBEsol": 1.47}, {"member": "4 atoms", "r²SCAN+rVV10": 1.52, "RPBE": 1.36, "PBEsol": 1.43}, {"member": "5 atoms", "r²SCAN+rVV10": 1.42, "RPBE": 1.27, "PBEsol": 1.33}, {"member": "6 atoms", "note": "Its own record lists doubts.", "r²SCAN+rVV10": 1.33, "RPBE": 1.19, "PBEsol": 1.25}], "agreement": {"margin": 0.04, "all methods": {"on_each_member's_sign": {"agree": 5, "disagree": 0}, "on_each_pair's_order": {"agree": 9, "disagree": 0, "too_close_to_tell": 1}}, "RPBE against r²SCAN+rVV10": {"on_each_member's_sign": {"agree": 5, "disagree": 0}, "on_each_pair's_order": {"agree": 9, "disagree": 0, "too_close_to_tell": 1}, "mean_difference": -0.16, "mean_absolute_difference_as_percent_of_the_mean_size": 10.7, "mean_absolute_difference_in_changes_between_members_as_percent_of_their_mean_size": 13.5}, "PBEsol against r²SCAN+rVV10": {"on_each_member's_sign": {"agree": 5, "disagree": 0}, "on_each_pair's_order": {"agree": 9, "disagree": 0, "too_close_to_tell": 1}, "mean_difference": -0.076, "mean_absolute_difference_as_percent_of_the_mean_size": 5.1, "mean_absolute_difference_in_changes_between_members_as_percent_of_their_mean_size": 13.5}}}, {"quantity": "heaped less flat, for the whole cluster (positive if flat is lower), in eV", "methods_and_checks": ["Slab DFT in our DFT code, on the lowest flat and heaped clusters that a search with learned potentials and DFT found. Each semilocal method relaxed those, and any hybrid's or VASP's values are single points. A positive binding is a gain. One that breaks or much stretches a bond of the slab counts as reacted, and is used only where no other was found, or where most clusters react. A cluster is heaped if an atom sits on top of others, or stands over 1.2 Å above one and clearly further from the slab, so an upright one counts. Any other is called flat, and can be tilted, puckered or even three-dimensional. Either may be a saddle. This method missed our own marks against measurements. In r²SCAN+rVV10, dimers' binding on metals had a median error of 47% (0.09 eV; always guessing the measured median gives 34%), too strong in 6 of 14, with the right sign in 10 of 11 changes over 0.1 eV. Lone atoms' binding, nearly all on metals, had a median error of 26% (0.53 eV; always guessing the measured median gives 15%), too strong in 21 of 26, with the right sign in 48 of 62 changes over 0.1 eV. Whether the flat cluster of six is the lower gave the observed wetting in 50 of 59 pairs, and wrongly said 'wets' in 9 and 'does not wet' in 0, while guessing that metals alone are wetted gets 50. No nitride, silica or passivated face was among these. The search can miss a form's lowest cluster, and the slab, its mesh or a sheet's cell can be too small. A search of twice the effort from another seed, on 25 random pairs whose surface mostly stays intact, ended over 0.1 eV lower for 8 of 129 structures and as much higher for 1 (by at most 1.2 eV, or 11% of that one's binding against free atoms). It found 6 forms that the first hadn't, and missed 3. With a denser mesh (and a metal one layer thicker) or a wider sheet, the binding per atom of 12 clusters of four against free atoms moved by at most 0.09 eV (2%). Heaped less flat moved by at most 0.11 eV (10% of its mean size), but for one case whose new search missed the lowest heap, by 2.0 eV."], "members": [{"member": "4 atoms", "r²SCAN+rVV10": 0.6, "RPBE": 0.32, "PBEsol": 0.65}, {"member": "5 atoms", "r²SCAN+rVV10": 0.92, "RPBE": 0.75, "PBEsol": 0.94}, {"member": "6 atoms", "note": "Its own record lists doubts.", "r²SCAN+rVV10": 1.07, "RPBE": 0.83, "PBEsol": 1.08}], "agreement": {"margin": 0.05, "all methods": {"on_each_member's_sign": {"agree": 3, "disagree": 0}, "on_each_pair's_order": {"agree": 3, "disagree": 0}}, "RPBE against r²SCAN+rVV10": {"on_each_member's_sign": {"agree": 3, "disagree": 0}, "on_each_pair's_order": {"agree": 3, "disagree": 0}, "mean_difference": -0.23, "mean_absolute_difference_as_percent_of_the_mean_size": 26.6, "mean_absolute_difference_in_changes_between_members_as_percent_of_their_mean_size": 23.4}, "PBEsol against r²SCAN+rVV10": {"on_each_member's_sign": {"agree": 3, "disagree": 0}, "on_each_pair's_order": {"agree": 3, "disagree": 0}, "mean_difference": 0.0267, "mean_absolute_difference_as_percent_of_the_mean_size": 3.1, "mean_absolute_difference_in_changes_between_members_as_percent_of_their_mean_size": 8.5}}}]}